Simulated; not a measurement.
{"formula": "Ag(NO3)2", "space_group": "P2_1/c", "property": "effective masses", "method": {"name": "r²SCAN+rVV10 without spin–orbit coupling or phonons, as the bare bands' conductivity masses, averaged over each edge's carriers at 300 K", "program": "The DFT code and BoltzTraP2 26.3.1", "known_error": "We have no test on magnets or on bands as narrow as its electrons' and holes', whose masses depend strongly on the functional, and whose real carriers often hop as small polarons."}, "notes": ["The layers lie in the bc plane.", "A carrier's mass is the harmonic mean over directions.", "The distance to the next band is the least at one k-point, among the states within 0.1 eV of the edge.", "A density-of-states mass is that of one band with both spins which would hold as many carriers.", "The moments are held in their order, which a real crystal may have lost at 300 K. Another order, even of nearly the same energy, can halve or double a heavy mass.", "Values are capped at 50 mₑ. A heavier mass is only rough, and the interpolation's noise can make it far too light.", "Coordinates of k are in the reciprocal axes of the conventional cell.", "The remaining notes are on the crystal's structure and ground state.", "Without a U, the gap in r²SCAN+rVV10 of a compound with moments on an open d shell can be several times too narrow.", "r²SCAN+rVV10 can choose the wrong magnetic order, or give one to a crystal that really has none."], "caution": "Some of these results are doubtful; see the notes after them.", "values": {"electron_mass_mₑ": 3.2, "electron_masses_by_direction_mₑ": {"along c": 1.5, "along b": 3.6, "normal to the bc plane": "over 50"}, "electron_mass_within_layers_mₑ": 2.2, "electron_density_of_states_mass_mₑ": 4.9, "effective_density_of_conduction_states_at_300_K_per_cm3": 2.7e+20, "conduction_bottom_at": "zone-boundary point k = (0.5, 0, 0)", "distance_to_the_next_conduction_band_of_its_spin_eV": 0.3, "distance_to_the_conduction_bottom_of_the_other_spin_eV": 2.69, "hole_mass_mₑ": 3.3, "hole_masses_by_direction_mₑ": {"at 3° from c": 2.0, "along b": 2.8, "at 3° from the normal to the bc plane": 15}, "hole_mass_within_layers_mₑ": 2.4, "hole_density_of_states_mass_mₑ": 2.4, "effective_density_of_valence_states_at_300_K_per_cm3": 9.1e+19, "valence_top_at": "Γ", "distance_to_the_next_valence_band_of_its_spin_eV": 0.39, "distance_to_the_valence_top_of_the_other_spin_eV": 0.52}, "structure": {"cell": {"a": 4.392, "b": 6.336, "c": 8.26, "beta": 108.83}, "sites": [["Ag", "2a", 0, 0, 0], ["N", "4e", 0.3088, 0.1845, 0.3295], ["O", "4e", 0.0336, 0.2069, 0.2173], ["O", "4e", 0.3751, 0.198, 0.9608], ["O", "4e", 0.5053, 0.058, 0.3141]], "relaxed_in": "r²SCAN+rVV10", "starting_structure": "a guess, made by putting other elements into another crystal's structure, and relaxing or resizing it with learned potentials"}, "ground_state": {"method": "r²SCAN+rVV10", "program": "dft", "energy_above_hull_meV_per_atom": 0, "magnetic_order": "ferromagnetic", "kind_of_order_is_decided_in_this_method": false}, "notes_on_the_results": {"notes": ["Electrons, whose edge lies at the zone-boundary point k = (0.5, 0, 0): 1.54 mₑ along c, 3.62 along b and 480 normal to the bc plane, with a harmonic mean of 3.23. Within the layers the mass runs from 1.54 mₑ along c to 3.62 along b, with a harmonic mean of 2.16. Their density-of-states mass, that of one band with both spins which would hold as many carriers as all their valleys do, is 4.92 mₑ. At the edge's own wavevector, the next band of its spin lies 0.52 eV higher. Among the states within 0.1 eV of the edge, that vertical distance falls to about 0.30 eV. The other spin's edge lies about 2.69 eV higher.", "The gap of these bands, 0.41 eV, is well under HSE06's, 1.76, so their edges may be other states than the real ones, or have other shapes.", "The remaining notes are on the crystal's structure and ground state.", "The magnetic order is undecided, since the lowest states are too close to rank with confidence.", "The gap depends on the order: in r²SCAN+rVV10 and on the same k-points, another state, with opposed spins and no net moment, has a gap that is 0.26 eV wider."]}, "run_times": {"this_property": ["r²SCAN+rVV10 single point with band energies, 6 runs (18 atoms, 192 k-points, spin-polarised): from 14 s (bands at 1 k-point) to 37 s (bands at 295 k-points) on 16 vCPUs (AMD EPYC), summing to 2.8 min.", "BoltzTraP2, band interpolation and Boltzmann transport (18 atoms, 4 bands, 607 irreducible k-points): 6 s on 4 vCPUs (AMD EPYC).", "Together these used 45 vCPU-minutes."]}}